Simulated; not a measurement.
{"material": "I4₁/amd Sn(110) on P2₁/m Bi₂In₄S₉(001)", "family": "metals on semiconductors and insulators", "design": {"substrate": "Bi2In4S9", "film": "Sn", "fit": 1}, "method": "One abrupt interface between two stoichiometric slabs in vacuum, at 0 K, with the film strained to the substrate. Indices are on the axes of each space group's standard setting. Each crystal was relaxed beforehand in r²SCAN+rVV10 in VASP. The learned potential PET-MAD ranked its faces and endings, and with D3 chose the arrangement, and but for magnetic metals and some other magnets set the film's thinning and inner displacements and each slab's far face, which DFT holds as they are. r²SCAN+rVV10 in our DFT code (PAW, 480 eV, dipole correction) relaxed up to 6 Å on each side of the interface, and the same atoms of each slab alone, for up to three pairs of endings. The values are those of the pair with the highest work of separation less the cost of its two cuts, which is the potential's less what the bare slabs gain in DFT. Band edges are those of the unstrained bulk crystals in HSE06, plus any spin–orbit shift, lined up by the atoms' potentials in each slab's middle, and followed to the interface along any field there. The spin–orbit shifts of Bi₂In₄S₉ are HSE06's own, on that build. They're how far the whole zone's edges move, against the mean potential, when the coupling is turned on.", "check_against_measurements": {"summary": "The barriers were compared with published measurements on 249 pairs, whatever face was measured and with a pair's two barriers related by its measured gap, and were 0.45 eV off for electrons and 0.53 for holes (root mean square), with the largest misses on wide gaps. Their differences between two substrates under one metal beat predicting none, though for electrons only narrowly without the gaps of over 5 eV, but those between two metals on one substrate didn't: they were 0.44 eV off against 0.38, though 70% of those measured at 0.2 eV or more had the right sign. The works were compared with those of 62 pairs, mostly from liquid drops on ceramics or glass and then raised by 28% (the median by which the solid metals' calculated surface energies exceed their liquids' measured surface tensions), and were 0.76 J/m² too high on average, most of all on nitrides, SiC and diamond, and their differences were worse than predicting none (1.04 against 0.54 J/m²). The dipole is unchecked. Where two metals' barriers were calculated to differ by 0.65 eV or more, the measured difference was typically a third of that, so a ranking of metals is the calculation's, and may not hold in real contacts. The 25 electron barriers that were calculated at 0.6 eV or less, with 1.5 eV or more for holes, were 0.5 eV too low on average. About a fifth of the library was added after this comparison: most of its magnets, ordered alloys and semimetals, every crystal of over 24 atoms, and those with Pr, Nd or a noble gas. Eleven electron barriers with those metals, seven of them Cr's, were then 0.77 eV off, or 0.43 without Cr on BN, which was 2.2 eV too low. Three more were stopped unfinished.", "properties": {"electron barrier": {"bar": "missed, with an error in a change of substrate of 0.63 eV, against a bar of 0.40 and 1.31 for predicting no change", "least_change_taken_as_resolved": "0.65 eV"}, "hole barrier": {"bar": "missed, with an error in a change of substrate of 0.80 eV, against a bar of 0.40 and 1.71 for predicting no change", "least_change_taken_as_resolved": "0.8 eV"}}, "failed": {"a barrier's change between two metals on one substrate": "an error of 0.44 eV, against a bar of 0.40 and 0.38 for predicting no change", "work of separation": "an error in a change of 1.04 J/m², against a bar of 0.45 and 0.54 for predicting no change"}}, "known_limit": "Against measurements of liquid metals on crystals with a gap, this method's works of separation did worse than predicting no change. They are those of ideal, clean faces, and can be many times the measured ones, above all on diamond, SiC and nitrides.", "warnings": ["Only those faces of Bi₂In₄S₉ that have small cells were tried, so it may have one of lower energy.", "Nothing tests how far the two crystals would react in time, or whether this interface could be grown. Other faces, endings or oxygen contents can give very different values."], "caution": "Some of these results are doubtful; see the notes after them.", "substrate": {"formula": "Bi2In4S9", "space_group": "P2_1/m", "lattice_lengths_A": [11.127, 3.925, 16.244], "face": "(001)", "cells_in_the_ending": 1, "outer_planes_before_relaxing": "S, BiS at 0.4 Å, In at 0.8 Å, S at 1.8 Å", "on_the_relaxed_bare_face": "each element's outermost atom lies at a depth of 0.0 Å for S, 0.9 Å for In and 1.4 Å for Bi", "hse06_gap_eV": 2.17, "r2scan_rvv10_gap_without_spin_orbit_coupling_eV": 2.06, "spin_orbit_coupling_included": true, "bare_ionisation_energy_eV": 6.45, "bare_electron_affinity_eV": 4.27}, "film": {"formula": "Sn", "space_group": "I4_1/amd", "lattice_lengths_A": [5.836, 5.836, 3.185], "face": "(110)", "cells_in_the_ending": 1, "outer_planes_before_relaxing": "Sn, Sn at 2.1 Å", "note": "The lattice lengths are the unstrained crystal's, and the bare levels the strained film's.", "bare_work_function_eV": 4.51}, "fit": "7 cells of Sn(110) on 2 of Bi₂In₄S₉(001), with [1-10] along [010], in 87.3 Å² and 162 atoms; the film is strained by −0.2% and −4.9% in the plane and +2.6% along its normal", "values": {"electron_barrier_eV": 0.54, "hole_barrier_eV": 1.64, "work_of_separation_J_per_m2": 0.57, "shortest_distance_across_A": 2.62, "interface_dipole_eV": -0.3}, "standard_errors": {}, "definitions": {"electron_barrier_eV": "The substrate's conduction edge less the Fermi level.", "hole_barrier_eV": "The Fermi level less the substrate's valence edge.", "work_of_separation_J_per_m2": "The energy to part the interface into two relaxed slabs, with the film still strained.", "shortest_distance_across_A": "The shortest distance between an atom of the substrate and one of the film.", "interface_dipole_eV": "How far joining raises the film's levels against the substrate's, from where a common vacuum level puts them."}, "search": ["the learned potential PET-MAD, with D3's dispersion, relaxed 30 placings of 3 pairs of endings, and has a work of separation of 0.52 J/m² for this one", "Bi₂In₄S₉ ends, before relaxing and in one cell of its face, in S, BiS at 0.4 Å, In at 0.8 Å, S at 1.8 Å", "Sn ends, before relaxing and in one cell of its face, in Sn, Sn at 2.1 Å"], "other_endings": ["in the same DFT with Bi₂In₄S₉ ending in Bi, InS₂ at 0.3 Å, S at 0.7 Å, S at 2.6 Å, which ranks 0.06 J/m² behind: electron barrier 0.45 eV, hole barrier 1.73 eV, dipole −0.05 eV and work of separation 0.54 J/m², with a bare ionisation energy of 6.29 eV for Bi₂In₄S₉ and Sn–S nearest across (its joined cell's furthest atom, of S, moved 1.58 Å; less sure, for a rearranged joined cell, the start of a reaction or of mixing and a slab that may have changed form)", "in the same DFT with Bi₂In₄S₉ ending in Bi, S at 0.3 Å, S at 2.6 Å, InS at 3.0 Å (the cut goes through a plane of InS₂, and leaves it partly filled, with S), which ranks 0.44 J/m² behind: electron barrier 1.57 eV, hole barrier 0.61 eV, dipole +0.39 eV and work of separation 0.21 J/m², with a bare ionisation energy of 4.73 eV for Bi₂In₄S₉ and Sn–S nearest across (its joined cell's furthest atom, of Bi, moved 1.38 Å; less sure, for states deep in a bare slab's gap, a rearranged joined cell, a rearranged bare slab and a slab that may have changed form)"], "bonding": "shortest distance across 2.62 Å (Sn–S, the film's atom first); contacts within 1.17 times their covalent radii and 0.7 Å of both atoms' shortest: Sn–S 4.6 per nm² at 2.62–2.71 Å, Sn–In 2.3 per nm² at 2.93–3.22 Å, Sn–Bi 1.1 per nm² at 3.35 Å", "structure": {"cell_A": [[-7.85, 0.0, 0.0], [-3.925, -11.127, 0.0], [0.0, 0.0, 57.6]], "symbols": "S S Bi In S In S S S In Bi S S In S S In S S Bi In S S S In S In Bi S S S S Bi In S In S S S In Bi S S In S S In S S Bi In S S S In S In Bi S S S S Bi In S In S S S In Bi S S In S S In S S Bi In S S S In S In Bi S S S S Bi In S In S S S In Bi S S In S S In S S Bi In S S S In S In Bi S S Sn Sn Sn Sn Sn Sn Sn Sn Sn Sn Sn Sn Sn Sn Sn Sn Sn Sn Sn Sn Sn Sn Sn Sn Sn Sn Sn Sn Sn Sn Sn Sn Sn Sn Sn Sn Sn Sn Sn Sn Sn Sn", "substrate_atoms": 120, "positions_from_the_learned_potential_A": [[-4.92, -8.91, 6.83], [-6.86, -2.37, 7.35], [-10.79, -11.06, 8.25], [-6.88, -7.5, 7.71], [-4.91, -5.71, 8.13], [-4.9, -3.15, 8.95], [-4.9, -0.63, 9.9], [-6.87, -8.13, 10.19], [-6.87, -3.92, 10.49], [-4.91, -6.58, 10.57], [-6.87, -0.17, 12.62], [-4.91, -5.92, 12.95], [-4.91, -9.45, 12.96], [-6.87, -4.27, 12.99], [-4.91, -2.27, 13.34], [-6.87, -0.16, 15.21], [-4.91, -9.29, 15.56], [-6.87, -4.11, 15.59], [-6.87, -7.64, 15.6], [-4.91, -2.26, 15.93], [-6.87, -6.36, 17.68], [-4.91, -10.41, 17.8], [-4.91, -5.07, 18.47], [-6.87, -1.9, 19.33], [-6.87, -10.39, 19.41], [-6.87, -7.84, 19.8], [-4.91, -6.37, 20.82], [-4.91, -2.21, 21.13], [-4.91, -10.69, 21.3], [-6.87, -4.8, 21.64], [-4.91, -7.54, 23.1], [-6.87, -1.65, 23.45], [-6.87, -10.13, 23.62], [-6.87, -5.97, 23.93], [-4.91, -4.5, 24.95], [-4.91, -1.95, 25.34], [-4.91, -10.44, 25.42], [-6.87, -7.27, 26.28], [-6.87, -1.94, 26.94], [-4.91, -5.98, 27.06], [-6.87, -10.08, 28.82], [-4.91, -4.71, 29.15], [-4.91, -8.24, 29.16], [-6.87, -3.06, 29.19], [-4.91, -1.06, 29.54], [-6.87, -10.07, 31.41], [-4.91, -8.07, 31.76], [-6.87, -2.89, 31.78], [-6.87, -6.42, 31.8], [-4.91, -1.05, 32.13], [-6.89, -5.13, 33.86], [-4.89, -9.2, 33.98], [-4.9, -3.93, 34.7], [-6.81, -0.86, 35.19], [-6.85, -9.27, 35.55], [-6.86, -6.69, 35.99], [-4.95, -5.27, 37.01], [-4.87, -1.35, 37.0], [-4.88, -9.89, 37.3], [-6.63, -3.47, 38.02], [-8.84, -8.91, 6.83], [-2.94, -2.37, 7.35], [-6.86, -11.06, 8.25], [-2.95, -7.5, 7.71], [-8.84, -5.71, 8.13], [-8.83, -3.15, 8.95], [-0.98, -0.63, 9.9], [-2.95, -8.13, 10.19], [-2.94, -3.92, 10.49], [-8.83, -6.58, 10.57], [-2.94, -0.17, 12.62], [-8.83, -5.92, 12.95], [-8.83, -9.45, 12.96], [-2.94, -4.27, 12.99], [-0.98, -2.27, 13.34], [-2.94, -0.16, 15.21], [-8.83, -9.29, 15.56], [-2.94, -4.11, 15.59], [-2.94, -7.64, 15.6], [-0.98, -2.26, 15.93], [-2.94, -6.36, 17.68], [-8.83, -10.41, 17.8], [-8.83, -5.07, 18.47], [-2.94, -1.9, 19.33], [-10.79, -10.39, 19.41], [-2.94, -7.84, 19.8], [-8.83, -6.37, 20.82], [-0.98, -2.21, 21.13], [-8.83, -10.69, 21.3], [-2.94, -4.8, 21.64], [-8.83, -7.54, 23.1], [-2.94, -1.65, 23.45], [-10.79, -10.13, 23.62], [-2.94, -5.97, 23.93], [-8.83, -4.5, 24.95], [-0.98, -1.95, 25.34], [-8.83, -10.44, 25.42], [-2.94, -7.27, 26.28], [-2.94, -1.94, 26.94], [-8.83, -5.98, 27.06], [-10.79, -10.08, 28.82], [-8.83, -4.71, 29.15], [-8.83, -8.24, 29.16], [-2.94, -3.06, 29.19], [-0.98, -1.06, 29.54], [-10.79, -10.07, 31.41], [-8.83, -8.07, 31.76], [-2.94, -2.89, 31.78], [-2.94, -6.42, 31.8], [-0.98, -1.05, 32.13], [-2.94, -5.23, 33.93], [-8.82, -9.17, 33.97], [-8.85, -3.98, 34.89], [-2.93, -0.82, 35.18], [-10.78, -9.32, 35.56], [-3.0, -6.74, 36.06], [-8.88, -5.44, 37.23], [-0.96, -1.42, 36.81], [-8.83, -9.68, 37.24], [-3.11, -3.66, 37.99], [-6.89, -10.76, 50.77], [-4.92, -0.43, 48.7], [-2.96, -1.21, 46.54], [-8.7, -10.38, 44.49], [-6.61, -10.47, 42.4], [-4.45, -0.56, 40.35], [-10.81, -9.17, 50.77], [-4.92, -9.97, 48.7], [-10.81, -10.75, 46.54], [-4.79, -8.68, 44.54], [-10.54, -9.04, 42.63], [-4.34, -9.47, 39.82], [-6.89, -7.58, 50.77], [-8.85, -8.38, 48.7], [-6.89, -9.16, 46.54], [-8.85, -7.01, 44.3], [-6.58, -7.48, 42.43], [-9.27, -8.99, 39.71], [-2.96, -5.99, 50.77], [-4.92, -6.79, 48.7], [-2.96, -7.57, 46.54], [-4.86, -5.49, 44.29], [-2.95, -6.0, 41.84], [-5.24, -6.7, 39.85], [-6.89, -4.4, 50.77], [-8.85, -5.2, 48.7], [-6.89, -5.98, 46.54], [-8.76, -3.95, 44.49], [-6.87, -4.18, 42.29], [-8.35, -6.2, 40.0], [-2.96, -2.81, 50.77], [-4.92, -3.61, 48.7], [-2.96, -4.39, 46.54], [-4.87, -2.34, 44.31], [-2.71, -3.0, 42.37], [-4.84, -3.56, 40.0], [-6.89, -1.22, 50.77], [-1.0, -2.02, 48.7], [-6.89, -2.8, 46.54], [-0.91, -0.76, 44.42], [-6.72, -1.07, 42.21], [-1.29, -1.22, 40.34]], "relaxed_positions_A": [[-4.92, -8.91, 6.83], [-6.86, -2.37, 7.35], [-10.79, -11.06, 8.25], [-6.88, -7.5, 7.71], [-4.91, -5.71, 8.13], [-4.9, -3.15, 8.95], [-4.9, -0.63, 9.9], [-6.87, -8.13, 10.19], [-6.87, -3.92, 10.49], [-4.91, -6.58, 10.57], [-6.87, -0.17, 12.62], [-4.91, -5.92, 12.95], [-4.91, -9.45, 12.96], [-6.87, -4.27, 12.99], [-4.91, -2.27, 13.34], [-6.87, -0.16, 15.21], [-4.91, -9.29, 15.56], [-6.87, -4.11, 15.59], [-6.87, -7.64, 15.6], [-4.91, -2.26, 15.93], [-6.87, -6.36, 17.68], [-4.91, -10.41, 17.8], [-4.91, -5.07, 18.47], [-6.87, -1.9, 19.33], [-6.87, -10.39, 19.41], [-6.87, -7.84, 19.8], [-4.91, -6.37, 20.82], [-4.91, -2.21, 21.13], [-4.91, -10.69, 21.3], [-6.87, -4.8, 21.64], [-4.91, -7.54, 23.1], [-6.87, -1.65, 23.45], [-6.87, -10.13, 23.62], [-6.87, -5.97, 23.93], [-4.91, -4.5, 24.95], [-4.91, -1.95, 25.34], [-4.91, -10.44, 25.42], [-6.87, -7.27, 26.28], [-6.87, -1.94, 26.94], [-4.91, -5.98, 27.06], [-6.87, -10.08, 28.82], [-4.91, -4.71, 29.15], [-4.91, -8.24, 29.16], [-6.87, -3.06, 29.19], [-4.91, -1.06, 29.54], [-6.87, -10.07, 31.41], [-4.91, -8.07, 31.76], [-6.87, -2.89, 31.78], [-6.87, -6.42, 31.8], [-4.91, -1.05, 32.13], [-6.88, -5.26, 33.95], [-4.9, -9.11, 34.02], [-4.9, -3.99, 34.71], [-6.82, -0.85, 35.16], [-6.86, -9.31, 35.57], [-6.87, -6.73, 36.1], [-4.95, -5.29, 37.05], [-4.86, -1.41, 37.02], [-4.9, -9.9, 37.33], [-6.63, -3.47, 38.05], [-8.84, -8.91, 6.83], [-2.94, -2.37, 7.35], [-6.86, -11.06, 8.25], [-2.95, -7.5, 7.71], [-8.84, -5.71, 8.13], [-8.83, -3.15, 8.95], [-0.98, -0.63, 9.9], [-2.95, -8.13, 10.19], [-2.94, -3.92, 10.49], [-8.83, -6.58, 10.57], [-2.94, -0.17, 12.62], [-8.83, -5.92, 12.95], [-8.83, -9.45, 12.96], [-2.94, -4.27, 12.99], [-0.98, -2.27, 13.34], [-2.94, -0.16, 15.21], [-8.83, -9.29, 15.56], [-2.94, -4.11, 15.59], [-2.94, -7.64, 15.6], [-0.98, -2.26, 15.93], [-2.94, -6.36, 17.68], [-8.83, -10.41, 17.8], [-8.83, -5.07, 18.47], [-2.94, -1.9, 19.33], [-10.79, -10.39, 19.41], [-2.94, -7.84, 19.8], [-8.83, -6.37, 20.82], [-0.98, -2.21, 21.13], [-8.83, -10.69, 21.3], [-2.94, -4.8, 21.64], [-8.83, -7.54, 23.1], [-2.94, -1.65, 23.45], [-10.79, -10.13, 23.62], [-2.94, -5.97, 23.93], [-8.83, -4.5, 24.95], [-0.98, -1.95, 25.34], [-8.83, -10.44, 25.42], [-2.94, -7.27, 26.28], [-2.94, -1.94, 26.94], [-8.83, -5.98, 27.06], [-10.79, -10.08, 28.82], [-8.83, -4.71, 29.15], [-8.83, -8.24, 29.16], [-2.94, -3.06, 29.19], [-0.98, -1.06, 29.54], [-10.79, -10.07, 31.41], [-8.83, -8.07, 31.76], [-2.94, -2.89, 31.78], [-2.94, -6.42, 31.8], [-0.98, -1.05, 32.13], [-2.94, -5.33, 34.0], [-8.83, -9.07, 34.0], [-8.85, -4.04, 34.89], [-2.93, -0.81, 35.14], [-10.79, -9.35, 35.58], [-2.98, -6.77, 36.16], [-8.86, -5.4, 37.29], [-0.97, -1.43, 36.78], [-8.84, -9.7, 37.26], [-3.11, -3.64, 37.96], [-6.83, -10.84, 50.7], [-4.86, -0.51, 48.63], [-2.9, -1.3, 46.47], [-8.68, -10.29, 44.48], [-6.64, -10.65, 42.27], [-4.52, -0.61, 40.26], [-10.75, -9.25, 50.7], [-4.86, -10.05, 48.63], [-10.75, -10.83, 46.47], [-4.81, -8.49, 44.46], [-10.56, -9.15, 42.62], [-4.36, -9.57, 39.9], [-6.83, -7.66, 50.7], [-8.79, -8.46, 48.63], [-6.83, -9.24, 46.47], [-8.82, -6.93, 44.31], [-6.72, -7.68, 42.3], [-9.25, -8.98, 39.75], [-2.9, -6.07, 50.7], [-4.86, -6.87, 48.63], [-2.9, -7.65, 46.47], [-4.88, -5.35, 44.28], [-2.98, -6.05, 41.91], [-5.19, -6.73, 39.93], [-6.83, -4.48, 50.7], [-8.79, -5.28, 48.63], [-6.83, -6.06, 46.47], [-8.75, -3.84, 44.46], [-6.95, -4.32, 42.17], [-8.4, -6.14, 40.08], [-2.9, -2.89, 50.7], [-4.86, -3.69, 48.63], [-2.9, -4.47, 46.47], [-4.8, -2.25, 44.28], [-2.67, -3.0, 42.26], [-4.82, -3.62, 40.05], [-6.83, -1.3, 50.7], [-0.94, -2.1, 48.63], [-6.83, -2.88, 46.47], [-0.9, -0.62, 44.38], [-6.73, -1.2, 42.13], [-1.2, -1.42, 40.21]], "largest_force_eV_per_A": 0.036}, "notes_on_the_results": {"warnings": ["The comparison with measurements had no search of the whole zone, and took every spin–orbit shift from r²SCAN, so it doesn't test how the edges of Bi₂In₄S₉ are found here."]}, "run_times": ["structure search with the learned potential PET-MAD and D3 (162 atoms): 343 s on 16 vCPUs (AMD EPYC).", "r²SCAN+rVV10 potentials and edges of a bulk crystal in our DFT code (30 atoms): 28 s on 16 vCPUs (AMD EPYC).", "HSE06 band edges of a bulk crystal in our DFT code (30 atoms): 12 s on 60 vCPUs (AMD EPYC).", "r²SCAN+rVV10 relaxation of a slab in our DFT code, 7 runs (42 to 162 atoms): 67 to 772 s each on 16 vCPUs (AMD EPYC, Intel Xeon).", "r²SCAN+rVV10 single point of a slab in our DFT code, 3 runs (162 atoms): 229 to 416 s each on 60 vCPUs (AMD EPYC, Intel Xeon).", "r²SCAN+rVV10 single point of a slab in our DFT code, 4 runs (42 to 120 atoms): 83 to 293 s each on 16 vCPUs (AMD EPYC, Intel Xeon).", "HSE06 band edges of Bi₂In₄S₉, at listed points and over the zone, in our DFT code (30 atoms): 33 s on 16 vCPUs (AMD EPYC).", "HSE06 band edges of Bi₂In₄S₉ over the zone, without and with spin–orbit coupling, each started from r²SCAN, in our DFT code (30 atoms): 1,197 s on 16 vCPUs (Intel Xeon)."]}